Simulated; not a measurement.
{"property": "cleavage with guests", "host": "Cu", "host_structure": "fcc", "plane": "(1 0 0)", "guest": "Y on Cu sites", "coverage": "3.92 per nm², which is 1 in 4 of the plane's own cells", "series": ["The cleavage of fcc Cu on (1 0 0), with guests on Cu sites, 1 in 4 cells", "The cleavage of fcc Cu on (1 0 0), with Y on Cu sites"], "definition": "The guests lie in an ordered sheet at the cut. The work of separation is the energy to part the crystal at a cut, per unit area, and so is the sum of the two new faces' energies. The rigid one moves the two sides apart with no atom relaxed, and the traction is its slope with the opening. The relaxed work's change for each guest is the guest's energy on the new face less that in the crystal, which is the segregation energy in Rice and Wang's theory of embrittlement. A negative one weakens the crystal. The number of guests is fixed, as in a fast fracture, and every cell is neutral. The relaxed work takes them from their lowest form in the crystal to their lowest on a face, and the rigid one parts the crystal as it has relaxed around them. The rigid values are those of one cut. The cut one layer further along, or one that leaves the guests on the other half, can be weaker. Other defects of the same atoms in the crystal, such as an interstitial guest beside a vacancy, weren't searched, and may be lower. The z axis is the plane's normal, so a slab's upper face is (1 0 0).", "method": "r²SCAN in VASP 6.6.1 (a patched build), on 32 sites that are 14.3 Å thick, in a cell of 5.05 × 5.05 Å, with about 12.5 Å of vacuum once they're apart. The learned potential PET-MAD ranked the plane's cuts, of which r²SCAN's lowest was taken, and searched the clean faces for a reconstruction in this cell. It then relaxed the guest from the faces' outermost Cu sites, and from each sort of Cu site in the crystal, in 23 relaxations. r²SCAN relaxed the lowest forms, and every value and structure here is DFT's. In the crystal the plane's lattice and the cell's lean were held, and its height relaxed on the coarser mesh, so the traction at no opening isn't quite zero. Moments were tried with the guest in the crystal and on a face. Proposed forms in which a layer peels off, or a whole dense plane of a clean face slides onto other sites, were left out, since in a metastable crystal they begin another phase. The slab's middle, with 8 of its atoms, was held as in the crystal. The rest was relaxed on 36 k-points, and the energy is on 121 k-points, with Methfessel–Paxton smearing of 0.3 eV and, where its faces differ, a dipole correction. A relaxation had that only if the slab has a gap and its two vacuum levels differ by over 1 eV. The closed cell has the same points in the plane, and its cut was opened by lengthening its third vector, with fewer points along that as it opens, which can move the curve's tail by up to 3% of the work. All values are from plane waves to 600 eV and the PAW datasets Cu_GW and Y_sv. Stresses were corrected for the basis's Pulay stress. The clean cells were run without spin. PBEsol, RPBE and r²SCAN+rVV10 repeated the key energies, and the traction at r²SCAN's peak, as single points on its structures, strained to their own lattices, but for r²SCAN+rVV10, which is on r²SCAN's. The other functionals had the starting moments of r²SCAN's magnetic states, and tried no others. Bader's charges are from critic2. Neighbours are listed out to 3.08 Å, or to 1.22 times the nearest one's distance if that is more, and gaps are those on the k-mesh. There is no spin–orbit coupling, zero-point motion or temperature.", "known_errors": "On the cases calculated so far, the main method missed its check against published measurements, most of them taken from abstracts or at second hand: against solutes' measured enthalpies of segregation to elements' surfaces, the sign was right in 63 of 69. The size was off by 85% (0.33 eV) at the median of 30, and typically 1.7 times the measured one, and the order was right in 87% of the pairs whose measurements differ by over 30%. In a few tests, a finer k-mesh, a thicker slab or single points in a second code, our DFT code, moved a guest's change in the relaxed work by about 0.01 eV, or under 1% of its cell's work. A harder search of 9 random cases moved none by over 0.01 eV. Those forms are included, but a face, or a guest on a site, may have a lower one too. The changes in the rigid work and the traction depend far more on the guest's form, and on how it lies to the cut: with N in AlN, two equally low forms give the first as 0.0 and −1.0 eV. ", "change_in_the_relaxed_work_eV_per_guest": {"r2SCAN": -2.05, "PBEsol": -1.89, "RPBE": -1.37, "r2SCAN+rVV10": -2.17}, "agreement_on_that_change": "The methods agree on the sign. They span 0.8 eV, or 43% of their mean size.", "change_in_the_relaxed_work_percent": {"r2SCAN": -36.9, "PBEsol": -32.7, "RPBE": -32.7, "r2SCAN+rVV10": -33.4}, "change_in_the_rigid_work_eV_per_guest": {"r2SCAN": -0.74, "PBEsol": -0.71, "RPBE": -0.44, "r2SCAN+rVV10": -0.82}, "change_in_the_peak_traction_percent": {"r2SCAN": -18.2, "PBEsol": -17.9, "RPBE": -16.1, "r2SCAN+rVV10": -17.7}, "agreement_on_the_traction's_change": "The methods agree on the sign. They span 2.1 percentage points, or 12% of their mean size.", "relaxed_work_of_separation_J_per_m2": {"with_guests": {"r2SCAN": 2.2, "PBEsol": 2.45, "RPBE": 1.676, "r2SCAN+rVV10": 2.71}, "clean": {"r2SCAN": 3.48, "PBEsol": 3.64, "RPBE": 2.49, "r2SCAN+rVV10": 4.07}}, "peak_traction_GPa": {"with_guests": {"r2SCAN": 19.3, "PBEsol": 20.5, "RPBE": 15.3, "r2SCAN+rVV10": 20.8}, "clean": {"r2SCAN": 23.5, "PBEsol": 24.9, "RPBE": 18.2, "r2SCAN+rVV10": 25.2}}, "cut": {"bonds_broken_in_the_cell": "16 Cu–Cu of 2.53 Å", "outermost_atoms": "4 Cu on both faces", "gap_between_its_atomic_planes_ang": 1.79}, "perfect_crystal_r2SCAN": {"space_group": "Fm-3m (225)", "conventional_cell_to_which_the_indices_refer": {"a_ang": 3.573}, "atoms": [{"element": "Cu", "neighbours_ang": "12 Cu at 2.527", "bader_charge_e": 0.0}]}, "guest_in_the_crystal_r2SCAN": {"distance_from_the_cut's_middle_ang": 1.01, "neighbours_ang": "4 Cu at 2.527, 8 Cu at 2.745", "bader_charge_e": 1.47, "expansion_along_the_normal_on_the_coarser_mesh_ang": 0.54, "that_on_the_finer_mesh_estimated_from_its_remaining_stress_ang": 0.51, "starts_on_the_coarser_mesh": [{"start": "one of the search's", "ended": "as the one given"}], "structure": {"cell_ang": [[5.053, 0.0, 0.0], [0.0, 5.053, 0.0], [0.0, 0.0, 14.837]], "atoms_ang": ["Cu 1.309 1.309 1.099", "Cu 2.527 2.527 2.975", "Cu 3.800 3.800 4.698", "Cu 5.053 5.053 6.491", "Cu 6.307 6.307 8.285", "Cu 7.580 7.580 10.007", "Cu 8.797 8.797 11.884", "Cu 1.309 3.744 1.099", "Cu 2.527 5.053 2.897", "Cu 3.800 6.307 4.698", "Cu 5.053 7.580 6.491", "Cu 6.307 8.853 8.285", "Cu 7.580 10.107 10.086", "Cu 8.797 11.416 11.884", "Cu 10.107 12.634 13.910", "Cu 3.744 1.309 1.099", "Cu 5.053 2.527 2.897", "Cu 6.307 3.800 4.698", "Cu 7.580 5.053 6.491", "Cu 8.853 6.307 8.285", "Cu 10.107 7.580 10.086", "Cu 11.416 8.797 11.884", "Cu 12.634 10.107 13.910", "Cu 3.744 3.744 1.099", "Cu 5.053 5.053 2.836", "Cu 6.307 6.307 4.698", "Cu 7.580 7.580 6.491", "Cu 8.853 8.853 8.285", "Cu 10.107 10.107 10.147", "Cu 11.416 11.416 11.884", "Cu 12.634 12.634 13.910", "Y 10.107 10.107 13.910"]}}, "guest_on_a_face_r2SCAN": {"face": "upper", "height_over_the_host's_outermost_atom_ang": 0.79, "neighbours_ang": "1 Cu at 2.656, 1 Cu at 2.725, 2 Cu at 2.755, 1 Cu at 2.988, 1 Cu at 3.087", "bader_charge_e": 1.6, "work_function_eV": {"upper_face": 2.62, "lower_face": 4.53}, "starts_on_the_coarser_mesh": [{"start": "one of the search's", "ended": "as the one given"}, {"start": "one of the search's", "energy_eV": 0.0}], "structure": {"cell_ang": [[5.053, 0.0, 0.0], [0.0, 5.053, 0.0], [0.0, 0.0, 25.0]], "atoms_ang": ["Cu 1.265 1.267 6.302", "Cu 2.526 2.527 8.034", "Cu 3.790 3.791 9.823", "Cu 5.053 5.053 11.610", "Cu 6.317 6.317 13.397", "Cu 7.567 7.585 15.176", "Cu 8.858 8.840 16.946", "Cu 1.265 3.788 6.302", "Cu 2.526 5.054 8.030", "Cu 3.790 6.316 9.823", "Cu 5.053 7.580 11.610", "Cu 6.317 8.844 13.397", "Cu 7.569 10.101 15.177", "Cu 8.847 11.376 16.889", "Cu 9.956 12.540 18.672", "Cu 3.787 1.266 6.302", "Cu 5.052 2.527 8.030", "Cu 6.316 3.791 9.824", "Cu 7.580 5.053 11.610", "Cu 8.844 6.317 13.397", "Cu 10.121 7.584 15.173", "Cu 11.360 8.858 17.024", "Cu 12.893 10.165 18.663", "Cu 3.787 3.788 6.302", "Cu 5.053 5.054 8.029", "Cu 6.316 6.316 9.823", "Cu 7.580 7.580 11.610", "Cu 8.844 8.844 13.397", "Cu 10.120 10.101 15.193", "Cu 11.363 11.349 17.010", "Cu 12.524 12.670 18.835", "Y 10.421 9.999 19.621"]}}, "clean_slab_r2SCAN": {"work_function_eV": 4.56, "largest_move_from_the_crystal's_sites_ang": 0.03}, "rigid_opening_with_guests_r2SCAN": {"columns": ["opening_ang", "energy_J_per_m2", "traction_GPa"], "rows": ["0 | 0.0 | 0.89", "0.25 | 0.216 | 14.3", "0.45 | 0.552 | 18.5", "0.61 | 0.856 | 19.1", "0.65 | 0.934 | 19.3", "0.9 | 1.398 | 17.6", "1.4 | 2.124 | 11.4", "2.2 | 2.724 | 4.47", "apart | 3.049 | –"]}, "rigid_opening_clean_r2SCAN": {"columns": ["opening_ang", "energy_J_per_m2", "traction_GPa"], "rows": ["0 | 0.0 | 0.1", "0.25 | 0.249 | 17.7", "0.45 | 0.664 | 22.7", "0.58 | 0.967 | 23.5", "0.65 | 1.13 | 23.3", "0.9 | 1.684 | 20.7", "1.4 | 2.515 | 12.8", "2.2 | 3.167 | 4.8", "apart | 3.513 | –"]}, "run_times": ["r²SCAN relaxation of the crystal, in VASP (1 atoms): 227 s on 16 vCPUs (AMD EPYC).", "a search of cuts and their faces on the learned potential PET-MAD (8 atoms): 60 s on 16 vCPUs (AMD EPYC).", "r²SCAN relaxation of a slab, in VASP (8 atoms): 139 s on 16 vCPUs (AMD EPYC).", "r²SCAN relaxation of a slab, from a shake, in VASP (8 atoms): 301 s on 16 vCPUs (AMD EPYC).", "a search of faces in a wider cell on the learned potential PET-MAD (32 atoms): 388 s on 16 vCPUs (AMD EPYC).", "r²SCAN relaxation of a slab, in VASP, 3 runs (32 atoms): 767 to 2,316 s each on 32 vCPUs (AMD EPYC).", "r²SCAN relaxation of a slab, from a shake, in VASP (32 atoms): 2,096 s on 32 vCPUs (AMD EPYC).", "a search of a guest's sites on the learned potential PET-MAD (32 atoms): 104 s on 16 vCPUs (Intel Xeon).", "r²SCAN single point of the closed cell, in VASP, 3 runs (32 atoms): 581 to 689 s each on 32 vCPUs (AMD EPYC, Intel Xeon).", "r²SCAN single point of a slab, in VASP, 4 runs (32 atoms): 613 to 4,493 s each on 32 vCPUs (AMD EPYC, Intel Xeon).", "r²SCAN single point of a partly opened cut, in VASP, 14 runs (32 atoms): 421 to 800 s each on 32 vCPUs (AMD EPYC, Intel Xeon).", "PBEsol relaxation of the crystal, in VASP (1 atoms): 38 s on 16 vCPUs (AMD EPYC).", "PBEsol single point of the closed cell, in VASP, 2 runs (32 atoms): 482 to 623 s each on 32 vCPUs (AMD EPYC).", "PBEsol single point of a slab, in VASP, 4 runs (32 atoms): 492 to 1,638 s each on 32 vCPUs (AMD EPYC).", "PBEsol single point of a partly opened cut, in VASP, 2 runs (32 atoms): 432 to 487 s each on 32 vCPUs (AMD EPYC).", "RPBE relaxation of the crystal, in VASP (1 atoms): 43 s on 16 vCPUs (AMD EPYC).", "RPBE single point of the closed cell, in VASP, 2 runs (32 atoms): 410 to 646 s each on 32 vCPUs (AMD EPYC).", "RPBE single point of a slab, in VASP, 4 runs (32 atoms): 575 to 2,094 s each on 32 vCPUs (AMD EPYC, Intel Xeon).", "RPBE single point of a partly opened cut, in VASP, 2 runs (32 atoms): 307 to 661 s each on 32 vCPUs (AMD EPYC, Intel Xeon).", "r²SCAN+rVV10 single point of the closed cell, in VASP, 2 runs (32 atoms): 625 to 829 s each on 32 vCPUs (AMD EPYC, Intel Xeon).", "r²SCAN+rVV10 single point of a slab, in VASP, 4 runs (32 atoms): 971 to 3,694 s each on 32 vCPUs (AMD EPYC, Intel Xeon).", "r²SCAN+rVV10 single point of a partly opened cut, in VASP, 2 runs (32 atoms): 483 to 972 s each on 32 vCPUs (AMD EPYC, Intel Xeon).", "r²SCAN trial of moments, in VASP, 3 runs (32 atoms): 809 to 1,912 s each on 32 vCPUs (AMD EPYC, Intel Xeon).", "r²SCAN relaxation of the crystal with its guest, in VASP (32 atoms): 955 s on 32 vCPUs (AMD EPYC)."]}